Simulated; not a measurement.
{"property": "segregation of a dopant, solute or vacancy to a planar fault", "host": "InP", "host_structure": "zinc-blende", "fault": "intrinsic stacking fault on (1 1 1)", "guest": "Cd on a site of In, at a charge of −1", "series": ["Guests on sites of In at the intrinsic stacking fault on (1 1 1) in zinc-blende InP"], "definition": "A segregation energy is that of the cell with the guest at a site, less that with it at the reference, 13.3 Å from the fault's middle. A negative one means that the fault binds the guest. The cell has a uniform background of opposite charge, and no free carriers. The record is for this charge alone, which needn't be the stable one. The fault is polar: in r²SCAN an electron's potential energy steps by +0.033 eV across it, as the height rises towards the cation face. So a negative guest lies 0.033 eV higher anywhere above the fault, until free carriers screen the step. Its energies are shifted to count from the crystal on the other side, with the repeated cell's own field taken out. Every method takes r²SCAN's step, so they agree more than they otherwise would. ", "method": "r²SCAN in VASP 6.6.1, with plane waves and PAW, in a fixed periodic cell of 192 sites, in which the faults lie 27 Å apart and the guest 14.6 Å from its images. The learned potential PET-MAD, which knows no charge, relaxed 20 starts, with the guest or its neighbours pushed off each site. r²SCAN relaxed every atom, from each ideal site, shaken and without symmetry. It took the PAW files P, In and Cd, and our own optimiser moved the atoms. Any Bader charges are critic2's, on VASP's grid, and any moments are within the PAW spheres. The plane waves had a cutoff of 350 eV, with Gaussian smearing of 0.01 eV, and energies are taken to zero width. The k-mesh was 2×2×1, shifted off Γ. Each final structure was run with and without spin, unless it had closed shells and a gap of over 0.4 eV, and the lower state kept. HSE06 and PBEsol repeated the main sites as single points on r²SCAN's structures, at 350 and 350 eV. The structures were scaled by 0.998 for PBEsol, which brings the pure host to that functional's own volume. HSE06 began from r²SCAN's spin, at the one k-point (¼, ¼, ¼) and with a coarser grid for the orbitals, and its energies add r²SCAN's change from those to its own mesh and grid. There is no spin–orbit coupling, and no vibration or temperature. Neighbours are listed out to 3.14 Å, or to 1.22 times the nearest one's distance if that is more. The clean fault's and the perfect crystal's values are from smaller cells, with their own meshes and cutoffs. VASP's warning BRMIX is harmless where it comes from starting a charged cell with neutral atoms' densities.", "known_errors": "No segregation energy has been checked against a measurement. Wider or longer cells moved ten guests' energies by 0.003 eV (3%) on average, and at most by 0.019. A search with about three times the starts, and harder shakes, changed one of 32 cases drawn at random by over 0.01 eV: an interstitial H, by 0.08. None of those guests had a lone pair. Any checks and tests that are quoted were made in another program, our DFT code, on like cells. On 33 cases in semiconductors, the two programs' segregation energies differed on average by 0.005 eV (2%) in r²SCAN and 0.004 (2%) in HSE06, and at most by 0.04 of 1.5 eV.", "segregation_energy_on_the_site_nearest_the_fault's_middle_eV": {"r2SCAN": 0.023, "HSE06": 0.02, "PBEsol": 0.028}, "agreement": "The methods agree on the sign. They span 0.008, or 34% of their mean size.", "lowest_site_near_the_fault": {"height_ang": -3.01, "segregation_energy_eV": {"r2SCAN": 0.003, "HSE06": -0.001, "PBEsol": 0.007}}, "sites": [{"height_ang": 0.43, "segregation_energy_eV": {"r2SCAN": 0.023, "HSE06": 0.02, "PBEsol": 0.028}, "r2SCAN": {"without_the_guest": {"stacking": "hexagonal", "neighbours_ang": "3 P at 2.576, 1 P at 2.581"}, "neighbours_ang": "3 P at 2.566, 1 P at 2.572", "move_off_the_site_ang": 0.0, "bader_charge_e": 0.6, "gap_on_a_mesh_that_misses_the_band_edges_eV": 1.64}}, {"height_ang": -3.01, "segregation_energy_eV": {"r2SCAN": 0.003, "HSE06": -0.001, "PBEsol": 0.007}, "r2SCAN": {"without_the_guest": {"stacking": "hexagonal", "neighbours_ang": "3 P at 2.576, 1 P at 2.581"}, "neighbours_ang": "3 P at 2.565, 1 P at 2.570", "move_off_the_site_ang": 0.01, "bader_charge_e": 0.6, "gap_on_a_mesh_that_misses_the_band_edges_eV": 1.67}}, {"height_ang": 3.87, "segregation_energy_eV": {"r2SCAN": 0.037}, "r2SCAN": {"without_the_guest": {"stacking": "cubic", "neighbours_ang": "4 P at 2.574"}, "neighbours_ang": "4 P at 2.564", "move_off_the_site_ang": 0.01, "bader_charge_e": 0.6, "gap_on_a_mesh_that_misses_the_band_edges_eV": 1.65}}, {"height_ang": 10.73, "segregation_energy_eV": {"r2SCAN": 0.032}, "r2SCAN": {"without_the_guest": {"stacking": "cubic", "neighbours_ang": "4 P at 2.575"}, "neighbours_ang": "4 P at 2.563", "move_off_the_site_ang": 0.01, "bader_charge_e": 0.6, "gap_on_a_mesh_that_misses_the_band_edges_eV": 1.71}}, {"height_ang": -13.32, "role": "the reference", "stands_at_eV": 0.0, "r2SCAN": {"without_the_guest": {"stacking": "cubic", "neighbours_ang": "4 P at 2.575"}, "neighbours_ang": "3 P at 2.562, 1 P at 2.566", "move_off_the_site_ang": 0.02, "bader_charge_e": 0.6, "gap_on_a_mesh_that_misses_the_band_edges_eV": 1.74}}], "clean_fault_r2SCAN": {"energy_mJ_per_m2": 17.8, "expansion_along_the_normal_ang": 0.016, "volume_for_each_site_ang3": 26.3}, "perfect_crystal_r2SCAN": {"space_group": "F-43m (216)", "unstrained_cell_to_which_the_indices_refer": {"a_ang": 5.946, "b_ang": 5.946, "c_ang": 5.946, "alpha": 90.0, "beta": 90.0, "gamma": 90.0}, "bulk_modulus_at_fixed_shape_and_sites_GPa": 70, "unstrained_gap_on_its_own_denser_mesh_eV": 0.94}, "structures_r2SCAN": {"about": "The atoms are those nearest the guest, in Å from it, with z along the fault's normal.", "cell_ang": [[12.614, -7.283, 0.0], [0.0, 14.566, 0.0], [0.0, 0.0, 27.482]], "at_a_height_of_0.43_ang": ["Cd 0.000 0.000 0.000", "P 2.093 -1.208 -0.859", "P -2.096 -1.207 -0.858", "P -0.002 2.419 -0.858", "P -0.003 0.001 2.572", "In 2.112 -3.611 -0.019", "In 4.184 -0.024 -0.019", "In 2.068 3.639 -0.020", "In 2.072 -1.195 3.433", "In -2.117 -3.611 -0.019", "In -2.076 -1.196 3.434", "In -0.002 2.397 3.433", "In 2.106 -1.216 -3.409", "In -4.188 -0.023 -0.019", "In -2.074 3.638 -0.019", "In -2.110 -1.216 -3.408", "In -0.002 2.435 -3.408", "P -0.003 0.001 -4.288"], "at_the_reference": ["Cd 0.000 0.000 0.000", "P -2.084 1.207 -0.868", "P 0.014 -0.004 2.563", "P 0.014 -2.414 -0.864", "P 2.097 1.200 -0.863", "In -2.062 -1.203 3.417", "In 0.015 2.394 3.416", "In -4.174 0.021 -0.031", "In -2.100 3.611 -0.031", "In -2.056 -3.641 -0.032", "In 2.091 -1.203 3.416", "In 2.128 3.606 -0.033", "In -2.098 1.217 -3.412", "In 0.014 -2.442 -3.409", "In 2.085 -3.638 -0.032", "In 4.195 0.022 -0.033", "In 2.126 1.216 -3.408"]}, "run_times": ["r²SCAN relaxation of the perfect crystal, in VASP (2 atoms): 128 s on 16 vCPUs (AMD EPYC).", "r²SCAN relaxation of a fault, with single points of it and of the perfect crystal, in VASP, 2 runs (16 to 28 atoms): 157 to 460 s each on 32 vCPUs (AMD EPYC).", "a search of a guest's sites and forms on the learned potential PET-MAD (192 atoms): 77 s on 16 vCPUs (AMD EPYC).", "r²SCAN runs of the wide cell without a guest, in VASP, 2 runs (192 atoms): 593 to 2,124 s each on 32 vCPUs (AMD EPYC).", "r²SCAN relaxation and single point of a guest at one site, in VASP, 5 runs (192 atoms): 2,384 to 3,734 s each on 32 vCPUs (AMD EPYC, Intel Xeon).", "HSE06 single points on r²SCAN's structures, in VASP, 3 runs (192 atoms): 2,856 to 3,904 s each on 32 vCPUs (AMD EPYC).", "PBEsol search for the perfect crystal's volume, in VASP (2 atoms): 20 s on 16 vCPUs (AMD EPYC).", "PBEsol single points on r²SCAN's structures, in VASP, 3 runs (192 atoms): 263 to 283 s each on 32 vCPUs (AMD EPYC, Intel Xeon)."]}